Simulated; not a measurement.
{"material": "Pm-3n W(100) on Pca2₁ HfO₂(100)", "family": "metals on semiconductors and insulators", "design": {"substrate": "HfO2 Pca2_1", "film": "W Pm-3n", "fit": 1}, "method": "One abrupt interface between two stoichiometric slabs in vacuum, at 0 K, with the film strained to the substrate. Indices are on the axes of each space group's standard setting. Each crystal was relaxed beforehand in r²SCAN+rVV10 in VASP. The learned potential PET-MAD ranked its faces and endings, and with D3 chose the arrangement, and but for magnetic metals and some other magnets set the film's thinning and inner displacements and each slab's far face, which DFT holds as they are. r²SCAN+rVV10 in our DFT code (PAW, 480 eV, dipole correction) relaxed up to 6 Å on each side of the interface, and the same atoms of each slab alone, for up to three pairs of endings. The values are those of the pair with the highest work of separation less the cost of its two cuts, which is the potential's less what the bare slabs gain in DFT. Band edges are those of the unstrained bulk crystals in HSE06, plus any spin–orbit shift from r²SCAN in VASP, lined up by the atoms' potentials in each slab's middle, and followed to the interface along any field there.", "check_against_measurements": {"summary": "The barriers were compared with published measurements on 249 pairs, whatever face was measured and with a pair's two barriers related by its measured gap, and were 0.45 eV off for electrons and 0.53 for holes (root mean square), with the largest misses on wide gaps. Their differences between two substrates under one metal beat predicting none, though for electrons only narrowly without the gaps of over 5 eV, but those between two metals on one substrate didn't: they were 0.44 eV off against 0.38, though 70% of those measured at 0.2 eV or more had the right sign. The works were compared with those of 62 pairs, mostly from liquid drops on ceramics or glass and then raised by 28% (the median by which the solid metals' calculated surface energies exceed their liquids' measured surface tensions), and were 0.76 J/m² too high on average, most of all on nitrides, SiC and diamond, and their differences were worse than predicting none (1.04 against 0.54 J/m²). The dipole is unchecked. Where two metals' barriers were calculated to differ by 0.65 eV or more, the measured difference was typically a third of that, so a ranking of metals is the calculation's, and may not hold in real contacts. The 25 electron barriers that were calculated at 0.6 eV or less, with 1.5 eV or more for holes, were 0.5 eV too low on average. About a fifth of the library was added after this comparison: most of its magnets, ordered alloys and semimetals, every crystal of over 24 atoms, and those with Pr, Nd or a noble gas. Eleven electron barriers with those metals, seven of them Cr's, were then 0.77 eV off, or 0.43 without Cr on BN, which was 2.2 eV too low. Three more were stopped unfinished.", "properties": {"electron barrier": {"bar": "missed, with an error in a change of substrate of 0.63 eV, against a bar of 0.40 and 1.31 for predicting no change", "least_change_taken_as_resolved": "0.65 eV"}, "hole barrier": {"bar": "missed, with an error in a change of substrate of 0.80 eV, against a bar of 0.40 and 1.71 for predicting no change", "least_change_taken_as_resolved": "0.8 eV"}}, "failed": {"a barrier's change between two metals on one substrate": "an error of 0.44 eV, against a bar of 0.40 and 0.38 for predicting no change", "work of separation": "an error in a change of 1.04 J/m², against a bar of 0.45 and 0.54 for predicting no change"}}, "known_limit": "Against measurements of liquid metals on crystals with a gap, this method's works of separation did worse than predicting no change. They are those of ideal, clean faces, and can be many times the measured ones, above all on diamond, SiC and nitrides.", "warnings": ["Nothing tests how far the two crystals would react in time, or whether this interface could be grown. Other faces, endings or oxygen contents can give very different values."], "caution": "Some of these results are doubtful; see the notes after them.", "substrate": {"formula": "HfO2", "space_group": "Pca2_1", "lattice_lengths_A": [5.223, 5.015, 5.037], "face": "(100)", "cells_in_the_ending": 1, "outer_planes_before_relaxing": "O, O at 0.5 Å, Hf at 1.1 Å, Hf at 1.4 Å (the cut goes through a plane of O₂, and leaves it partly filled, with O)", "on_the_relaxed_bare_face": "each element's outermost atom lies at a depth of 0.0 Å for O and 0.9 Å for Hf", "hse06_gap_eV": 6.04, "r2scan_rvv10_gap_without_spin_orbit_coupling_eV": 4.95, "spin_orbit_coupling_included": true, "bare_ionisation_energy_eV": 8.79, "bare_electron_affinity_eV": 2.75}, "film": {"formula": "W", "space_group": "Pm-3n", "lattice_lengths_A": [5.037, 5.037, 5.037], "face": "(100)", "cells_in_the_ending": 1, "outer_planes_before_relaxing": "W₃, W at 1.3 Å, W₃ at 2.5 Å", "note": "The lattice lengths are the unstrained crystal's, and the bare levels the strained film's.", "bare_work_function_eV": 5.14}, "fit": "1 cell of W(100) on 1 of HfO₂(100), with [001] along [010], in 25.3 Å² and 62 atoms; the film is strained by +0.0% and −0.4% in the plane and +0.3% along its normal", "values": {"electron_barrier_eV": 1.33, "hole_barrier_eV": 4.71, "work_of_separation_J_per_m2": 2.73, "shortest_distance_across_A": 2.0, "interface_dipole_eV": 1.06}, "standard_errors": {}, "definitions": {"electron_barrier_eV": "The substrate's conduction edge less the Fermi level.", "hole_barrier_eV": "The Fermi level less the substrate's valence edge.", "work_of_separation_J_per_m2": "The energy to part the interface into two relaxed slabs, with the film still strained.", "shortest_distance_across_A": "The shortest distance between an atom of the substrate and one of the film.", "interface_dipole_eV": "How far joining raises the film's levels against the substrate's, from where a common vacuum level puts them."}, "search": ["the learned potential PET-MAD, with D3's dispersion, relaxed 32 placings of 2 pairs of endings, and has a work of separation of 2.79 J/m² for this one", "HfO₂ ends, before relaxing and in one cell of its face, in O, O at 0.5 Å, Hf at 1.1 Å, Hf at 1.4 Å (the cut goes through a plane of O₂, and leaves it partly filled, with O)", "W ends, before relaxing and in one cell of its face, in W₃, W at 1.3 Å, W₃ at 2.5 Å"], "other_endings": ["in the same DFT with W ending in W, W₃ at 1.3 Å, W at 2.5 Å, which ranks 0.53 J/m² behind: electron barrier 1.89 eV, hole barrier 4.15 eV, dipole −0.23 eV and work of separation 2.16 J/m², with a bare work function of 4.41 eV for W and W–O nearest across (its joined cell's furthest atom, of O, moved 0.32 Å)"], "bonding": "shortest distance across 2.00 Å (W–O, the film's atom first); contacts within 1.17 times their covalent radii and 0.7 Å of both atoms' shortest: W–O 11.9 per nm² at 2.00–2.17 Å", "structure": {"cell_A": [[5.015, 0.0, 0.0], [0.0, 5.037, 0.0], [0.0, 0.0, 44.8]], "symbols": "O O Hf Hf O O O O Hf Hf O O O O Hf Hf O O O O Hf Hf O O O O Hf Hf O O O O Hf Hf O O O O Hf Hf O O W W W W W W W W W W W W W W W W W W W W", "substrate_atoms": 42, "positions_from_the_learned_potential_A": [[0.01, 3.82, 7.03], [2.46, 1.13, 7.21], [1.2, 2.53, 7.96], [3.79, 4.99, 8.14], [2.72, 3.43, 8.83], [0.08, 1.29, 9.08], [0.11, 3.79, 9.62], [2.74, 0.84, 9.96], [3.82, 2.52, 10.55], [1.18, 5.01, 10.88], [2.18, 3.27, 11.45], [4.83, 1.26, 11.87], [4.82, 3.77, 12.18], [2.15, 0.69, 12.67], [1.17, 2.52, 13.18], [3.85, 0.0, 13.52], [2.87, 3.21, 14.04], [0.2, 1.26, 14.58], [0.2, 3.78, 14.74], [2.87, 0.69, 15.28], [3.85, 2.52, 15.79], [1.17, 0.0, 16.14], [2.15, 3.21, 16.65], [4.81, 1.26, 17.19], [4.81, 3.78, 17.35], [2.15, 0.69, 17.89], [1.17, 2.52, 18.41], [3.85, 0.0, 18.75], [2.87, 3.21, 19.27], [0.19, 1.26, 19.81], [0.18, 3.78, 20.07], [2.84, 0.74, 20.52], [3.81, 2.51, 21.0], [1.16, 0.04, 21.37], [2.24, 3.33, 21.95], [4.88, 1.37, 22.41], [4.97, 3.91, 22.87], [2.22, 0.85, 23.11], [1.27, 2.54, 23.7], [3.84, 0.15, 23.99], [2.84, 3.5, 24.53], [0.13, 1.36, 25.04], [0.2, 3.68, 37.77], [2.71, 3.69, 36.8], [3.95, 1.17, 36.57], [1.46, 1.17, 36.57], [0.2, 3.69, 35.39], [0.2, 1.17, 34.12], [2.7, 2.44, 34.14], [2.7, 4.94, 34.14], [0.19, 3.69, 32.85], [2.7, 3.69, 31.61], [3.95, 1.17, 31.61], [1.45, 1.17, 31.61], [0.19, 3.69, 30.3], [0.21, 1.17, 29.13], [2.71, 2.43, 29.11], [2.7, 4.93, 29.14], [0.21, 3.69, 27.67], [2.71, 3.69, 26.52], [3.93, 1.14, 26.8], [1.46, 1.18, 26.74]], "relaxed_positions_A": [[0.01, 3.82, 7.03], [2.46, 1.13, 7.21], [1.2, 2.53, 7.96], [3.79, 4.99, 8.14], [2.72, 3.43, 8.83], [0.08, 1.29, 9.08], [0.11, 3.79, 9.62], [2.74, 0.84, 9.96], [3.82, 2.52, 10.55], [1.18, 5.01, 10.88], [2.18, 3.27, 11.45], [4.83, 1.26, 11.87], [4.82, 3.77, 12.18], [2.15, 0.69, 12.67], [1.17, 2.52, 13.18], [3.85, 0.0, 13.52], [2.87, 3.21, 14.04], [0.2, 1.26, 14.58], [0.2, 3.78, 14.74], [2.87, 0.69, 15.28], [3.85, 2.52, 15.79], [1.17, 0.0, 16.14], [2.15, 3.21, 16.65], [4.81, 1.26, 17.19], [4.81, 3.78, 17.35], [2.15, 0.69, 17.89], [1.17, 2.52, 18.41], [3.85, 0.0, 18.75], [2.87, 3.21, 19.27], [0.21, 1.25, 19.77], [0.19, 3.78, 20.03], [2.86, 0.73, 20.49], [3.84, 2.51, 21.04], [1.19, 0.0, 21.37], [2.24, 3.31, 21.91], [4.87, 1.3, 22.36], [4.95, 3.83, 22.8], [2.22, 0.83, 23.08], [1.23, 2.47, 23.73], [3.83, 0.08, 23.94], [2.8, 3.47, 24.45], [0.0, 1.37, 24.97], [0.07, 3.7, 37.73], [2.58, 3.71, 36.76], [3.82, 1.19, 36.52], [1.33, 1.19, 36.52], [0.07, 3.71, 35.34], [0.07, 1.19, 34.07], [2.57, 2.46, 34.09], [2.57, 4.96, 34.09], [0.06, 3.71, 32.8], [2.57, 3.71, 31.56], [3.82, 1.19, 31.56], [1.32, 1.19, 31.56], [0.06, 3.7, 30.23], [0.07, 1.18, 29.07], [2.56, 2.45, 29.05], [2.58, 4.95, 29.07], [0.07, 3.71, 27.6], [2.58, 3.7, 26.43], [3.79, 1.17, 26.73], [1.31, 1.18, 26.7]], "largest_force_eV_per_A": 0.042}, "notes_on_the_results": {"warnings": ["HfO₂'s bare levels, and so the dipole, are those of its partly filled plane, and may be far from a real surface's. So may the line-up, where the crystals hardly bond."]}, "run_times": ["structure search with the learned potential PET-MAD and D3 (62 atoms): 189 s on 16 vCPUs (AMD EPYC).", "r²SCAN+rVV10 potentials and edges of a bulk crystal in our DFT code (12 atoms): 10 s on 16 vCPUs (Intel Xeon).", "HSE06 band edges of a bulk crystal in our DFT code (12 atoms): 11 s on 16 vCPUs (AMD EPYC).", "r²SCAN+rVV10 relaxation of a slab in our DFT code, 5 runs (20 to 62 atoms): 57 to 562 s each on 16 vCPUs (Intel Xeon).", "r²SCAN+rVV10 single point of a slab in our DFT code, 5 runs (20 to 62 atoms): 16 to 263 s each on 16 vCPUs (Intel Xeon)."]}